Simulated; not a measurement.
{"reaction": "Mo(MeCp)(CO)(NO) + SiH(OSiH3)3 → MoH(Si(OSiH3)3)(MeCp)(CO)(NO)", "site": "SiH(OSiH3)3 stands for a hydride. The surface is silica.", "fragment": "Mo(MeCp)(CO)(NO) is a fragment of the precursor Mo(MeCp)(CO)2(NO), and the cost of making it is left out.", "what": "Oxidative addition. It breaks H–Si, and makes Mo–H and Mo–Si.", "abbreviations": {"MeCp": "methylcyclopentadienyl, C6H7"}, "about": "In area-selective deposition, unwanted growth often starts at a few sites or flaws of the surface that should stay bare. This is one first reaction at such a site, of a precursor, a fragment of one, an inhibitor, a co-reactant or a by-product. The second reactant is a small molecule that stands for one site of a surface, and its other groups only cap the bonds that would go on into the solid. It's free in the gas, so it lacks the solid's stiffness, crowding and neighbouring sites, and a cap that bends round and binds can set a value or a trend. Each molecule is taken as a monomer, though some dimerise, as many of Al's do. The entropies and rates are those of two free molecules, so they don't give a chance of sticking to a surface. The reaction was listed by rule, so the same pair may react faster in another way, and its molecules may never have been made. A complex may be held by a cap, and needn't be the lowest. Formulas show which atoms were joined at the start, and no multiple bonds.", "method": {"program": "PySCF 2.15.1, in Gaussian basis sets with density fitting. Elements beyond Kr have scalar-relativistic core potentials, and lighter ones no relativity.", "search": "The learned potential OrbMol-v2 searched each molecule's shapes, conformers and spins. It sought the path from random guesses with the bonds half made, and by drawing the free molecules together, and followed each saddle down on both sides. Isomers of one complex are taken to interconvert freely.", "structures": "The lowest few forms of each molecule and the lowest path's saddles were relaxed in ωB97X-D3(BJ), in def2-TZVP with def2-SVP on C and H. So were that path's intermediates, and the reactants' complex and the deepest one where the potential binds them by over 34 kJ/mol, in one whole spin. That functional also gave the harmonic vibrations (by finite differences), the dipoles, the Mayer bond orders and the Hirshfeld charges, whose free atoms are spherical, spin-restricted Hartree–Fock ones.", "energies": "Single points on those structures in def2-TZVPD, with no counterpoise correction. ωB97M-V is the main method, and each molecule has the spin that is lowest in it. Open shells are unrestricted, and so is a singlet saddle, pair's complex or molecule with a partly filled d shell, where ωB97X-D3(BJ) finds that lower. Those states were tested for stability only in that functional, from which the others start. The d⁰ molecules of Cr, Ru and Os were tested too, unless a doubt says otherwise, but are taken as open shells only where all four functionals prefer that by 8 kJ/mol or more, since exact exchange favours it. Other singlet molecules are restricted and untested. r²SCAN has no exact exchange, and usually puts barriers too low. Spin–orbit coupling is left out, but for the levels of free O, OH and halogen atoms, which are from separate first-order PBE0 runs in our DFT code.", "thermal_terms": "Ideal gases at 1 bar, of rigid rotors with unscaled harmonic vibrations, each in one conformer. The entropy of modes under about 100 cm⁻¹ is damped by Grimme's formula. All the methods share these terms.", "rates": "Transition-state theory from the free reactants over each saddle, with Eckart's tunnelling. That is in series with their meeting, as hard spheres 5 Å across, and with the products' parting, by detailed balance with such a meeting (or for a single product, with its falling apart at kT/h). They're forward rates, in the limit of high pressure, with any complex in a steady state. An error of 10 kJ/mol changes one eightfold at 300 °C. The shared entropies' error can be tenfold too, and isn't in the spread."}, "known_errors": ["Against measurements on small molecules, ωB97M-V missed three of our five marks. Its reaction enthalpies are off by 7 kJ/mol on average (8%) in 27 cases with no transition metal, which passed, and by 20 (24%) in 14 with one, which missed. Its 16 rates of abstraction are off threefold on average, which passed. Its 12 other rates are off twentyfold, and their changes between like cases by 106%, which missed. The worst are its only two of transition metals: Ti(NMe2)4 with NH3 is ten million times too slow, for no known reason, and Fe(CO)4 with H2, which changes spin, 20,000 times too fast. Its 20 activation energies are off by 7 kJ/mol (42%), which missed. In that order CCSD(T), which lacks that Ti case, is off by 6%, 16%, elevenfold, eightfold and 21%. Four more cases have no calculated rate. Nearly all the rates are of silanes and germanes, and none is of Mo, W, Ru, Rh or Ir, nor of an exchange between centres, a silylation, an addition to an oxo or a transfer of O.", "In 47 random cases with a rate, most of them small, a separate search from other random starts gave one over ten times higher in 1 (2%), by 300,000 times, and over ten times lower in 2.", "DFT refines only the potential's lowest saddle for a stage, unless that fails. ", "No site's model was checked against a measurement on a surface. So a small difference between two sites may be chance."], "molecules": {"Mo(MeCp)(CO)(NO)": {"spin": "singlet", "other_spins_over_it_kJ_mol": {"triplet": {"ωB97M-V": 20.3, "PW6B95-D3(BJ)": 29.6, "PBE0-D3(BJ)": 20.4, "r²SCAN-D4": 22.7}}, "charges_e": ["Mo +0.43"], "dipole_D": 4.03, "symmetry_number": 1}, "SiH(OSiH3)3": {"spin": "singlet", "reacting_bonds": ["H–Si 1.47 Å, order 0.97"], "dipole_D": 0.9, "symmetry_number": 3}, "MoH(Si(OSiH3)3)(MeCp)(CO)(NO)": {"spin": "singlet", "reacting_bonds": ["Mo–H 1.73 Å, order 0.62", "Mo–Si 2.44 Å, order 0.77"], "charges_e": ["Mo +0.34"], "dipole_D": 3.97, "symmetry_number": 1}}, "the_parted_bond_in_the_product": "H–Si 1.87 Å, order 0.29", "reaction_enthalpy_at_298_K_kJ_mol": {"ωB97M-V": -169.0, "PW6B95-D3(BJ)": -162.4, "PBE0-D3(BJ)": -174.1, "r²SCAN-D4": -166.9, "range": "11.7 kJ/mol, 7% of their mean size", "signs": "agree"}, "of_which_zero_point_kJ_mol": 3.5, "reaction_entropy_at_298_K_J_mol_K": -206.6, "ωB97M-V_reaction_free_energy_at_1_bar_kJ_mol": {"100 °C": -91.2, "200 °C": -69.8, "300 °C": -48.4, "400 °C": -27.2}, "paths": [{"whole_spin": "singlet", "tries": 245, "path": "The lowest that one search found. A lower one may exist.", "another_search": "Those tries were in two searches, and the other's path is 1.3 powers of ten slower at 300 °C in ωB97M-V.", "stages": [{"no_barrier": "On the potential the free reactants can fall together into the product with no barrier. ωB97X-D3(BJ) single points at 21 places on that approach, from +16 to -175 kJ/mol over those molecules in their lowest spins, show none over 4 kJ/mol, though one between two of them wouldn't show, and that functional and basis tend to bind more than ωB97M-V does."}], "lowest_complexes_found": [{"what": "the reactants' complex", "enthalpy_over_the_free_reactants_at_298_K_kJ_mol": {"ωB97M-V": -162.4, "PW6B95-D3(BJ)": -159.0, "PBE0-D3(BJ)": -169.3, "r²SCAN-D4": -164.6, "range": "10.3 kJ/mol, 6% of their mean size", "signs": "agree"}, "entropy_at_298_K_J_mol_K": -206.5, "parting": ["H–Si 1.47 Å, order 0.96"], "forming": ["Mo–H 3.70 Å, order 0.00", "Mo–Si 4.23 Å, order 0.00"], "other_bonds_between_the_two": ["Mo–Si 2.47 Å, order 0.75", "Mo–H 1.73 Å, order 0.62"], "charge_on_the_first_reactants_atoms_e": 0.23}]}], "rates": {"caution": "Some of these results are doubtful; see the notes after them.", "no_saddle": "The methods enter only by the reaction's free energy, so their agreement says nothing of the rate's error.", "°C": [100, 200, 300, 400], "log10_rate_constant_cm3_per_molecule_and_s": {"hard spheres": [-9.7, -9.6, -9.6, -9.5]}, "ωB97M-V_log10_chance_per_collision": [0.0, 0.0, 0.0, 0.0], "ωB97M-V_limited_at_300_°C_by": "the reactants' meeting, so this is only a ceiling, and the need to line up can make the real rate far lower", "notes_on_the_results": {"caution": ["The other search's path has a saddle, whose enthalpy in ωB97M-V is -60 kJ/mol over the free reactants, and gives a log10 rate constant of -10.9 at 300 °C. The path here may go through as narrow a pass, whose entropy its ceiling leaves out, so the real rate may be as low as that."]}}, "doubts": ["Some of these results are doubtful; see the notes after them."], "notes_on_the_results": {"doubts": ["The other search's path has a saddle, whose enthalpy in ωB97M-V is -60 kJ/mol over the free reactants, and gives a log10 rate constant of -10.9 at 300 °C. The path here may go through as narrow a pass, whose entropy its ceiling leaves out, so the real rate may be as low as that.", "In the product the parted bond is only 0.40 Å longer than it was, so some of it remains, as a bridge or as in a σ complex."]}, "run_times": ["search over shapes, conformers and spins, with the learned potential OrbMol-v2, 2 runs (17 to 18 atoms): 73 to 96 s each on 4 vCPUs (AMD EPYC, Intel Xeon).", "ωB97X-D3(BJ) relaxations and vibrations, and single points in four functionals, in PySCF (18 atoms): 7,595 s on 16 vCPUs (AMD EPYC).", "ωB97X-D3(BJ) relaxations and vibrations, and single points in four functionals, in PySCF (17 atoms): 1,118 s on 8 vCPUs (AMD EPYC).", "search over shapes, conformers and spins, with the learned potential OrbMol-v2 (35 atoms): 521 s on 16 vCPUs (AMD EPYC).", "ωB97X-D3(BJ) relaxations and vibrations, and single points in four functionals, in PySCF (35 atoms): 33,464 s on 32 vCPUs (AMD EPYC).", "search for a reaction's path, with the learned potential OrbMol-v2, 2 runs (35 atoms): 1,294 to 3,599 s each on 16 vCPUs (AMD EPYC).", "ωB97X-D3(BJ) saddle search and vibrations, and single points in four functionals, in PySCF (35 atoms): 11,463 s on 32 vCPUs (AMD EPYC).", "ωB97X-D3(BJ) relaxation of a complex, its vibrations, and single points in four functionals, in PySCF, 2 runs (35 atoms): 13,571 to 17,229 s each on 32 vCPUs (AMD EPYC).", "ωB97X-D3(BJ) single points along a path, in PySCF (35 atoms): 5,987 s on 32 vCPUs (AMD EPYC).", "search for forms with a further donor on the metal, with the learned potential OrbMol-v2 (35 atoms): 75 s on 8 vCPUs (Intel Xeon)."]}